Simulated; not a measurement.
{"property": "ideal shear strength", "host": "CdTe", "host_structure": "zinc-blende", "load": "shear on (0 0 1) along [1 1 0]", "series": ["Ideal strengths of zinc-blende CdTe", "The ideal strength of zinc-blende crystals in shear on (0 0 1) along [1 1 0]"], "definition": "The crystal's (0 0 1) planes, whose normal is z, are sheared evenly towards [1 1 0], which is x, with its atoms and the other five stresses relaxed. The ideal strength is the first peak of the true stress against the engineering strain, along a path that keeps the cell's periodicity and the symmetry that the load leaves. It is an upper bound for a crystal with no defects, and real ones usually fail far below it.", "method": "r²SCAN, PBEsol and RPBE each relaxed the crystal and followed its own path, in VASP 6.6.1 (a patched build), in a cell of 2 atoms with 3,456 k-points and Gaussian smearing of 0.1 eV. All values are from plane waves to 600 eV and the PAW datasets Cd_GW and Te (but Te_GW in HSE06). Stresses were corrected for the basis's Pulay stress. An optimiser of ours relaxed whatever the load's symmetry leaves free, until what was left should change the stress by about 1% or 0.02 GPa, though a point, even the peak, can be some 6% high where the crystal is about to give way. The highest point was then nudged, within that symmetry, and relaxed again more tightly. A fall of under 2% or 0.03 GPa isn't counted as a peak. The peak is the highest calculated point, so its strain can be off by half a step, and its stress can be about 2% low. HSE06 is a single point at r²SCAN's peak, on 108 k-points. Its stress is the slope of its energy along that path, with r²SCAN's change to the finer mesh added, so it only estimates its own peak. The runs had no spin, and at the highest stress a start from parallel moments found no lower state. r²SCAN's path was tested near its highest stress, and further back if it was unstable there. The test took the phonons by finite displacements (Phonopy), at the 16 wavevectors of a supercell of 32 atoms with 32 k-points, and long waves in every direction from the elastic constants under that stress. It misses instabilities at other wavevectors, and any that has healed by that strain. Wavevectors are in the conventional cell's reciprocal vectors. Gaps are those on the k-mesh. There is no spin–orbit coupling, zero-point motion or temperature.", "known_errors": "On the cases calculated so far, the main method missed its check against published measurements, most of them taken from abstracts or at second hand: a crystal's lowest limit in shear differed from the stress at an indenter's first pop-in by 38% (1.9 GPa) at the median of 22 crystals, and was the higher in 12, and the order was right in 83% of the pairs whose measurements differ by over 30%. In a sample of cases, a finer k-mesh with less smearing moved most peaks by under 1%, but several metals' by up to 7%. Where a curve pauses, the mesh can also decide whether that pause counts as the first peak, and so change the value severalfold. Single points in a second code, our DFT code, on the same structures gave most peak stresses within 2%, and all over 1 GPa within 6%. Where PBEsol's peak was estimated in the same way as HSE06's, as a test, it missed that functional's own by 1% at the median, but by over 10% in a few cases.", "peak_stress_GPa": {"r2SCAN": 4.73, "PBEsol": 4.67, "RPBE": 3.59, "HSE06": 4.83}, "agreement": "The methods span 1.24 GPa, or 28% of their mean size.", "strain_at_the_peak_percent": {"r2SCAN": 33.7, "PBEsol": 35.0, "RPBE": 26.7}, "how_the_path_ends": {"r2SCAN, PBEsol and RPBE": "The stress passes through a smooth peak."}, "earlier_instability": "In r²SCAN no tested phonon or long wave is clearly unstable at a strain of 31.5%, where the stress is 99% of its highest.", "peak_stress_over_modulus_under_this_load_r2SCAN": 0.236, "unstrained_crystal": {"space_group": "F-43m (216)", "conventional_cell_to_which_the_indices_refer": {"r2SCAN": {"a_ang": 6.554}, "PBEsol": {"a_ang": 6.489}, "RPBE": {"a_ang": 6.717}}, "modulus_under_this_load_from_the_elastic_constants_r2SCAN_GPa": 20.0, "the_same_from_a_parabola_through_the_path's_first_three_points_r2SCAN_GPa": 20.0, "structure_r2SCAN": {"cell_ang": [[2.317, 2.317, 3.277], [2.317, -2.317, 3.277], [4.634, 0.0, 0.0]], "atoms_ang": ["Cd 0.000 0.000 0.000", "Te 2.317 0.000 1.638"]}}, "path_r2SCAN": {"columns": ["strain_percent", "stress_GPa", "energy_meV_per_atom", "volume_change_percent", "strain_along_z_percent", "the_Cd–Te_bond_that_stretches_most_ang", "gap_eV"], "rows": ["0.0 | 0.0 | 0.0 | 0.0 | 0.0 | 2.838 | 1.16", "1.4 | 0.28 | 0.4 | 0.0 | 0.0 | 2.842 | 1.12", "3.5 | 0.7 | 2.7 | 0.0 | 0.1 | 2.847 | 1.07", "7.0 | 1.38 | 10.7 | -0.1 | 0.5 | 2.859 | 0.98", "10.5 | 2.04 | 24.0 | -0.3 | 1.1 | 2.873 | 0.9", "14.0 | 2.65 | 42.2 | -0.6 | 1.8 | 2.888 | 0.85", "17.5 | 3.21 | 65.1 | -1.0 | 2.6 | 2.907 | 0.81", "21.0 | 3.7 | 92.3 | -1.5 | 3.6 | 2.93 | 0.78", "24.5 | 4.14 | 123.2 | -2.0 | 4.6 | 2.958 | 0.6", "28.0 | 4.45 | 157.0 | -2.6 | 5.7 | 2.993 | 0.43", "31.5 | 4.66 | 192.9 | -3.1 | 6.9 | 3.041 | 0.27", "33.7 | 4.73 | 214.8 | -3.0 | 7.7 | 3.089 | 0.2", "35.0 | 4.72 | 228.8 | -3.2 | 8.1 | 3.113 | 0.12", "36.8 | 4.57 | 245.6 | -2.6 | 9.2 | 3.181 | 0.1", "38.5 | 3.59 | 256.4 | 1.7 | 12.1 | 3.407 | 0.45"]}, "tests_of_stability_r2SCAN": {"columns": ["strain_percent", "lowest_phonon", "stiffness_of_the_softest_long_wave_GPa"], "rows": ["31.5 | 0.51 THz at q = (0.5, -0.5, 0) | -0.1"]}, "path_PBEsol_strain_percent_and_stress_GPa": "0.0 0.0; 1.4 0.28; 3.5 0.69; 7.0 1.39; 10.5 2.03; 14.0 2.65; 17.5 3.19; 21.0 3.68; 24.5 4.1; 28.0 4.44; 31.5 4.64; 35.0 4.67; 38.5 4.51", "path_RPBE_strain_percent_and_stress_GPa": "0.0 0.0; 1.4 0.25; 3.5 0.62; 7.0 1.22; 10.5 1.79; 14.0 2.32; 17.5 2.79; 21.0 3.2; 24.5 3.5; 26.7 3.59; 28.0 3.58; 28.9 3.51; 29.8 3.32; 31.5 1.47", "at_the_highest_stress_r2SCAN": {"space_group": "Cm (8)", "stresses_xx_yy_zz_yz_xz_xy_GPa_tension_positive": [0.01, 0.0, 0.01, 0.0, 4.73, 0.0], "bonds_in_the_cell_with_their_lengths_unstrained_and_here_ang": ["1 Cd–Te: 2.84 to 3.09", "2 Cd–Te: 2.84 to 2.87", "1 Cd–Te: 2.84 to 2.78"], "structure": {"cell_ang": [[3.228, 2.274, 3.53], [3.228, -2.274, 3.53], [4.25, 0.0, 0.0]], "atoms_ang": ["Cd 0.169 0.000 -0.127", "Te 2.507 0.000 1.892"]}}, "gaps_there_on_HSE06's_mesh_eV": {"HSE06": 1.02, "r2SCAN": 0.78}, "run_times": ["r²SCAN relaxation of the crystal, in VASP (2 atoms): 207 s on 16 vCPUs (AMD EPYC).", "r²SCAN relaxations along the path, in VASP, 4 runs (2 atoms): 703 to 1,346 s each on 16 vCPUs (AMD EPYC).", "r²SCAN single point at the peak, and a trial of moments, in VASP (2 atoms): 1,174 s on 16 vCPUs (AMD EPYC).", "HSE06 single point at the peak, in VASP (2 atoms): 448 s on 32 vCPUs (AMD EPYC).", "r²SCAN single point at the peak, in VASP (2 atoms): 18 s on 16 vCPUs (Intel Xeon).", "r²SCAN phonons and stiffness of the unstrained crystal, in VASP (32 atoms): 2,375 s on 32 vCPUs (AMD EPYC).", "r²SCAN phonons and stiffness of the strained crystal, in VASP (32 atoms): 3,830 s on 32 vCPUs (AMD EPYC).", "PBEsol relaxation of the crystal, in VASP (2 atoms): 34 s on 16 vCPUs (AMD EPYC).", "PBEsol relaxations along the path, in VASP (2 atoms): 1,255 s on 16 vCPUs (AMD EPYC).", "RPBE relaxation of the crystal, in VASP (2 atoms): 53 s on 16 vCPUs (AMD EPYC).", "RPBE relaxations along the path, in VASP, 2 runs (2 atoms): 210 to 1,205 s each on 16 vCPUs (AMD EPYC, Intel Xeon)."]}